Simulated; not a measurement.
{"material": "P6₃/mmc V₂AlC(0001) on P6₃/mmc SrIn₂P₂(0001)", "family": "metals on semiconductors and insulators", "design": {"substrate": "SrIn2P2", "film": "V2AlC", "fit": 1}, "method": "One abrupt interface between two stoichiometric slabs in vacuum, at 0 K, with the film strained to the substrate. Indices are on the axes of each space group's standard setting. Each crystal was relaxed beforehand in r²SCAN+rVV10 in VASP. The learned potential PET-MAD ranked its faces and endings, and with D3 chose the arrangement, and but for magnetic metals and some other magnets set the film's thinning and inner displacements and each slab's far face, which DFT holds as they are. r²SCAN+rVV10 in our DFT code (PAW, 480 eV, dipole correction) relaxed up to 6 Å on each side of the interface, and the same atoms of each slab alone, for up to three pairs of endings. The values are those of the pair with the highest work of separation less the cost of its two cuts, which is the potential's less what the bare slabs gain in DFT. Band edges are those of the unstrained bulk crystals in HSE06, plus any spin–orbit shift from r²SCAN in VASP, lined up by the atoms' potentials in each slab's middle, and followed to the interface along any field there.", "check_against_measurements": {"summary": "The barriers were compared with published measurements on 249 pairs, whatever face was measured and with a pair's two barriers related by its measured gap, and were 0.45 eV off for electrons and 0.53 for holes (root mean square), with the largest misses on wide gaps. Their differences between two substrates under one metal beat predicting none, though for electrons only narrowly without the gaps of over 5 eV, but those between two metals on one substrate didn't: they were 0.44 eV off against 0.38, though 70% of those measured at 0.2 eV or more had the right sign. The works were compared with those of 62 pairs, mostly from liquid drops on ceramics or glass and then raised by 28% (the median by which the solid metals' calculated surface energies exceed their liquids' measured surface tensions), and were 0.76 J/m² too high on average, most of all on nitrides, SiC and diamond, and their differences were worse than predicting none (1.04 against 0.54 J/m²). The dipole is unchecked. Where two metals' barriers were calculated to differ by 0.65 eV or more, the measured difference was typically a third of that, so a ranking of metals is the calculation's, and may not hold in real contacts. The 25 electron barriers that were calculated at 0.6 eV or less, with 1.5 eV or more for holes, were 0.5 eV too low on average. About a fifth of the library was added after this comparison: most of its magnets, ordered alloys and semimetals, every crystal of over 24 atoms, and those with Pr, Nd or a noble gas. Eleven electron barriers with those metals, seven of them Cr's, were then 0.77 eV off, or 0.43 without Cr on BN, which was 2.2 eV too low. Three more were stopped unfinished.", "properties": {"electron barrier": {"bar": "missed, with an error in a change of substrate of 0.63 eV, against a bar of 0.40 and 1.31 for predicting no change", "least_change_taken_as_resolved": "0.65 eV"}, "hole barrier": {"bar": "missed, with an error in a change of substrate of 0.80 eV, against a bar of 0.40 and 1.71 for predicting no change", "least_change_taken_as_resolved": "0.8 eV"}}, "failed": {"a barrier's change between two metals on one substrate": "an error of 0.44 eV, against a bar of 0.40 and 0.38 for predicting no change", "work of separation": "an error in a change of 1.04 J/m², against a bar of 0.45 and 0.54 for predicting no change"}}, "known_limit": "Against measurements of liquid metals on crystals with a gap, this method's works of separation did worse than predicting no change. They are those of ideal, clean faces, and can be many times the measured ones, above all on diamond, SiC and nitrides.", "warnings": ["Nothing tests how far the two crystals would react in time, or whether this interface could be grown. Other faces, endings or oxygen contents can give very different values."], "caution": "Some of these results are doubtful; see the notes after them.", "substrate": {"formula": "SrIn2P2", "space_group": "P6_3/mmc", "lattice_lengths_A": [4.108, 4.108, 17.88], "face": "(0001)", "cells_in_the_ending": 1, "outer_planes_before_relaxing": "In, P at 1.1 Å", "on_the_relaxed_bare_face": "each element's outermost atom lies at a depth of 0.0 Å for In, 1.6 Å for P and 3.6 Å for Sr", "hse06_gap_eV": 1.0, "r2scan_rvv10_gap_without_spin_orbit_coupling_eV": 0.78, "spin_orbit_coupling_included": true, "bare_ionisation_energy_eV": 4.6, "bare_electron_affinity_eV": 3.6}, "film": {"formula": "V2AlC", "space_group": "P6_3/mmc", "lattice_lengths_A": [2.88, 2.88, 13.097], "face": "(0001)", "cells_in_the_ending": 1, "outer_planes_before_relaxing": "V, C at 1.1 Å, V at 2.3 Å", "on_the_relaxed_bare_face": "each element's outermost atom lies at a depth of 0.0 Å for V, 1.1 Å for C and 4.5 Å for Al", "note": "The lattice lengths are the unstrained crystal's, and the bare levels the strained film's.", "bare_work_function_eV": 5.14}, "fit": "9 cells of V₂AlC(0001) on 4 of SrIn₂P₂(0001), with [2-1-10] along [11-20], in 58.4 Å² and 132 atoms; the film is strained by −4.9% and −4.9% in the plane and +2.5% along its normal", "values": {"electron_barrier_eV": 1.06, "hole_barrier_eV": -0.06, "work_of_separation_J_per_m2": 2.83, "shortest_distance_across_A": 2.68, "interface_dipole_eV": 0.48}, "standard_errors": {"electron_barrier_eV": 0.2, "hole_barrier_eV": 0.2, "interface_dipole_eV": 0.2}, "definitions": {"electron_barrier_eV": "The substrate's conduction edge less the Fermi level.", "hole_barrier_eV": "The Fermi level less the substrate's valence edge.", "work_of_separation_J_per_m2": "The energy to part the interface into two relaxed slabs, with the film still strained.", "shortest_distance_across_A": "The shortest distance between an atom of the substrate and one of the film.", "interface_dipole_eV": "How far joining raises the film's levels against the substrate's, from where a common vacuum level puts them.", "standard_errors": "Rough allowances for tied endings, a field in a slab, charge in r²SCAN's bands or a semimetal's gap on the k-mesh. They aren't statistical, and leave out the method's own error."}, "search": ["the learned potential PET-MAD, with D3's dispersion, relaxed 32 placings of 2 pairs of endings, and has a work of separation of 3.12 J/m² for this one", "SrIn₂P₂ ends, before relaxing and in one cell of its face, in In, P at 1.1 Å", "V₂AlC ends, before relaxing and in one cell of its face, in V, C at 1.1 Å, V at 2.3 Å"], "other_endings": ["in the same DFT with V₂AlC ending in Al, V at 2.1 Å, which ranks 1.24 J/m² behind: electron barrier 0.85 eV, hole barrier 0.16 eV, dipole −0.27 eV and work of separation 1.57 J/m², with a bare work function of 4.17 eV for V₂AlC and Al–In nearest across (its joined cell's furthest atom, of In, moved 0.07 Å; less sure, for charge in r²SCAN's own bands and states deep in a bare slab's gap)"], "bonding": "shortest distance across 2.68 Å (V–In, the film's atom first); contacts within 1.17 times their covalent radii and 0.7 Å of both atoms' shortest: V–In 20.5 per nm² at 2.68–3.28 Å", "structure": {"cell_A": [[8.215, 0.0, 0.0], [-4.108, 7.115, 0.0], [0.0, 0.0, 51.2]], "symbols": "In P Sr P In In P Sr P In In P Sr P In In P Sr P In In P Sr P In In P Sr P In In P Sr P In In P Sr P In In P Sr P In In P Sr P In In P Sr P In In P Sr P In Al V C V Al V C V Al V C V Al V C V Al V C V Al V C V Al V C V Al V C V Al V C V Al V C V Al V C V Al V C V Al V C V Al V C V Al V C V Al V C V Al V C V Al V C V", "substrate_atoms": 60, "positions_from_the_learned_potential_A": [[2.05, 1.19, 6.63], [0.0, 2.37, 7.84], [0.0, 0.0, 9.77], [2.05, 1.19, 11.75], [0.0, 2.37, 12.89], [0.0, 2.37, 15.67], [2.05, 1.19, 16.8], [0.0, 0.0, 18.75], [0.0, 2.37, 20.69], [2.05, 1.19, 21.83], [2.05, 1.19, 24.61], [0.0, 2.37, 25.74], [4.09, 7.1, 27.7], [2.05, 1.18, 29.52], [0.06, 2.37, 30.81], [-0.0, 4.74, 6.63], [-2.05, 5.93, 7.84], [-2.05, 3.56, 9.77], [0.0, 4.74, 11.75], [-2.05, 5.93, 12.89], [-2.05, 5.93, 15.67], [0.0, 4.74, 16.8], [6.16, 3.56, 18.75], [-2.05, 5.93, 20.69], [0.0, 4.74, 21.83], [0.0, 4.74, 24.61], [-2.05, 5.93, 25.74], [6.15, 3.55, 27.74], [0.02, 4.75, 29.62], [-2.02, 5.98, 30.81], [6.16, 1.19, 6.63], [4.11, 2.37, 7.84], [4.11, 0.0, 9.77], [6.16, 1.19, 11.75], [4.11, 2.37, 12.89], [4.11, 2.37, 15.67], [6.16, 1.19, 16.8], [4.11, -0.0, 18.75], [4.11, 2.37, 20.69], [6.16, 1.19, 21.83], [6.16, 1.19, 24.61], [4.11, 2.37, 25.74], [0.01, 7.11, 27.7], [6.15, 1.18, 29.66], [4.02, 2.32, 30.84], [4.11, 4.74, 6.63], [2.05, 5.93, 7.84], [2.05, 3.56, 9.77], [4.11, 4.74, 11.75], [2.05, 5.93, 12.89], [2.05, 5.93, 15.67], [4.11, 4.74, 16.8], [2.05, 3.56, 18.75], [2.05, 5.93, 20.69], [4.11, 4.74, 21.83], [4.11, 4.74, 24.61], [2.05, 5.93, 25.74], [2.06, 3.57, 27.7], [4.1, 4.73, 29.66], [2.06, 5.93, 30.82], [5.94, 3.42, 44.57], [4.57, 2.63, 42.36], [4.57, 4.21, 41.19], [5.94, 3.42, 40.02], [4.57, 2.63, 37.83], [5.95, 3.43, 35.69], [4.56, 4.22, 34.52], [4.58, 2.63, 33.44], [0.46, 3.42, 44.57], [-0.91, 2.63, 42.36], [-0.91, 4.21, 41.19], [0.46, 3.42, 40.02], [-0.91, 2.63, 37.83], [0.48, 3.43, 35.64], [-0.9, 4.22, 34.48], [-0.91, 2.62, 33.4], [3.2, 3.42, 44.57], [1.83, 2.63, 42.36], [1.83, 4.21, 41.19], [3.2, 3.42, 40.02], [1.83, 2.63, 37.83], [3.18, 3.43, 35.66], [1.83, 4.22, 34.4], [1.84, 2.61, 33.3], [7.31, 1.05, 44.57], [5.94, 0.26, 42.36], [5.94, 1.84, 41.19], [7.31, 1.05, 40.02], [5.94, 0.25, 37.83], [7.32, 1.03, 35.65], [5.94, 1.83, 34.52], [5.94, 0.28, 33.29], [1.83, 1.05, 44.57], [0.46, 0.26, 42.36], [0.46, 1.84, 41.19], [1.83, 1.05, 40.02], [0.46, 0.25, 37.83], [1.83, 1.05, 35.66], [0.47, 1.83, 34.47], [0.47, 0.26, 33.29], [4.57, 1.05, 44.57], [3.2, 0.26, 42.36], [3.2, 1.84, 41.19], [4.57, 1.05, 40.02], [3.2, 0.25, 37.83], [4.57, 1.02, 35.66], [3.19, 1.84, 34.5], [3.18, 0.27, 33.3], [4.57, 5.79, 44.57], [3.2, 5.0, 42.36], [3.2, 6.58, 41.19], [4.57, 5.79, 40.02], [3.2, 5.0, 37.83], [4.56, 5.8, 35.65], [3.2, 6.58, 34.41], [3.22, 4.98, 33.29], [-0.91, 5.79, 44.57], [-2.28, 5.0, 42.36], [-2.28, 6.58, 41.19], [-0.91, 5.79, 40.02], [-2.28, 5.0, 37.83], [-0.89, 5.8, 35.64], [-2.28, 6.59, 34.47], [-2.28, 4.99, 33.39], [1.83, 5.79, 44.57], [0.46, 5.0, 42.36], [0.46, 6.58, 41.19], [1.83, 5.79, 40.02], [0.46, 5.0, 37.83], [1.83, 5.79, 35.61], [0.46, 6.58, 34.4], [0.45, 4.99, 33.24]], "relaxed_positions_A": [[2.05, 1.19, 6.63], [0.0, 2.37, 7.84], [0.0, 0.0, 9.77], [2.05, 1.19, 11.75], [0.0, 2.37, 12.89], [0.0, 2.37, 15.67], [2.05, 1.19, 16.8], [0.0, 0.0, 18.75], [0.0, 2.37, 20.69], [2.05, 1.19, 21.83], [2.05, 1.19, 24.61], [0.0, 2.37, 25.74], [4.09, 7.11, 27.7], [2.04, 1.19, 29.55], [0.07, 2.37, 30.82], [-0.0, 4.74, 6.63], [-2.05, 5.93, 7.84], [-2.05, 3.56, 9.77], [0.0, 4.74, 11.75], [-2.05, 5.93, 12.89], [-2.05, 5.93, 15.67], [0.0, 4.74, 16.8], [6.16, 3.56, 18.75], [-2.05, 5.93, 20.69], [0.0, 4.74, 21.83], [0.0, 4.74, 24.61], [-2.05, 5.93, 25.74], [6.14, 3.56, 27.74], [-0.02, 4.75, 29.61], [-2.05, 5.99, 30.81], [6.16, 1.19, 6.63], [4.11, 2.37, 7.84], [4.11, 0.0, 9.77], [6.16, 1.19, 11.75], [4.11, 2.37, 12.89], [4.11, 2.37, 15.67], [6.16, 1.19, 16.8], [4.11, 0.0, 18.75], [4.11, 2.37, 20.69], [6.16, 1.19, 21.83], [6.16, 1.19, 24.61], [4.11, 2.37, 25.74], [0.01, 7.12, 27.69], [6.15, 1.2, 29.7], [4.01, 2.34, 30.84], [4.11, 4.74, 6.63], [2.05, 5.93, 7.84], [2.05, 3.56, 9.77], [4.11, 4.74, 11.75], [2.05, 5.93, 12.89], [2.05, 5.93, 15.67], [4.11, 4.74, 16.8], [2.05, 3.56, 18.75], [2.05, 5.93, 20.69], [4.11, 4.74, 21.83], [4.11, 4.74, 24.61], [2.05, 5.93, 25.74], [2.05, 3.57, 27.68], [4.09, 4.76, 29.68], [2.01, 5.91, 30.8], [5.95, 3.42, 44.56], [4.58, 2.63, 42.35], [4.58, 4.21, 41.19], [5.95, 3.42, 40.01], [4.57, 2.63, 37.83], [5.95, 3.43, 35.68], [4.57, 4.22, 34.5], [4.58, 2.63, 33.44], [0.47, 3.42, 44.56], [-0.9, 2.63, 42.35], [-0.9, 4.21, 41.19], [0.47, 3.42, 40.01], [-0.9, 2.63, 37.83], [0.48, 3.43, 35.62], [-0.89, 4.22, 34.46], [-0.9, 2.62, 33.38], [3.21, 3.42, 44.56], [1.84, 2.63, 42.35], [1.84, 4.21, 41.19], [3.21, 3.42, 40.01], [1.84, 2.63, 37.83], [3.18, 3.43, 35.64], [1.83, 4.21, 34.38], [1.85, 2.62, 33.25], [7.31, 1.05, 44.56], [5.95, 0.26, 42.35], [5.94, 1.84, 41.19], [7.32, 1.05, 40.01], [5.94, 0.26, 37.83], [7.31, 1.03, 35.64], [5.95, 1.82, 34.51], [5.95, 0.27, 33.24], [1.84, 1.05, 44.56], [0.47, 0.26, 42.35], [0.47, 1.84, 41.19], [1.84, 1.05, 40.01], [0.47, 0.26, 37.83], [1.82, 1.05, 35.63], [0.48, 1.83, 34.45], [0.48, 0.25, 33.26], [4.58, 1.05, 44.56], [3.21, 0.26, 42.35], [3.21, 1.84, 41.19], [4.58, 1.05, 40.01], [3.2, 0.26, 37.83], [4.56, 1.02, 35.65], [3.19, 1.83, 34.47], [3.21, 0.26, 33.25], [4.58, 5.79, 44.56], [3.21, 5.0, 42.35], [3.21, 6.58, 41.19], [4.58, 5.79, 40.01], [3.2, 5.0, 37.83], [4.56, 5.81, 35.63], [3.2, 6.58, 34.4], [3.23, 4.99, 33.23], [-0.9, 5.79, 44.56], [-2.27, 5.0, 42.35], [-2.27, 6.58, 41.19], [-0.9, 5.79, 40.01], [-2.27, 5.0, 37.83], [-0.9, 5.81, 35.63], [-2.27, 6.59, 34.44], [-2.27, 4.98, 33.37], [1.84, 5.79, 44.56], [0.47, 5.0, 42.35], [0.47, 6.58, 41.19], [1.84, 5.79, 40.01], [0.47, 5.0, 37.83], [1.82, 5.79, 35.58], [0.47, 6.58, 34.38], [0.47, 4.99, 33.18]], "largest_force_eV_per_A": 0.036}, "notes_on_the_results": {"warnings": ["Alone, the slab of SrIn₂P₂ has states deep in its gap, as a face that isn't fully reconstructed does. Its bare levels, the dipole and the work may therefore be far from a real surface's, and so may the line-up where the crystals hardly bond.", "The Fermi level has reached r²SCAN's own valence band, whose carriers hold it back, so the barriers are less sure. The edges are read just behind the relaxed atoms.", "A negative barrier's size isn't reliable, since the edges were corrected after the charge had settled, and the k-mesh misses the band's extremum. It means that there is little or no barrier, and that the other is about the gap."]}, "run_times": ["structure search with the learned potential PET-MAD and D3 (132 atoms): 104 s on 16 vCPUs (Intel Xeon).", "r²SCAN+rVV10 potentials and edges of a bulk crystal in our DFT code (10 atoms): 7 s on 16 vCPUs (Intel Xeon).", "HSE06 band edges of a bulk crystal in our DFT code (10 atoms): 7 s on 16 vCPUs (AMD EPYC).", "r²SCAN+rVV10 relaxation of a slab in our DFT code, 5 runs (60 to 132 atoms): 47 to 498 s each on 16 vCPUs (Intel Xeon).", "r²SCAN+rVV10 single point of a slab in our DFT code, 2 runs (132 atoms): 257 to 282 s each on 60 vCPUs (Intel Xeon).", "r²SCAN+rVV10 single point of a slab in our DFT code, 3 runs (60 to 72 atoms): 42 to 200 s each on 16 vCPUs (Intel Xeon)."]}